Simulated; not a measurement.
{"material": "P-4m2 InGaAs₂(112) [zincblende (110)] on Cmcm InVO₄(001)", "family": "junctions of semiconductors and insulators", "design": {"substrate": "InVO4", "film": "InGaAs2", "fit": 1}, "method": "One abrupt interface between two stoichiometric slabs in vacuum, at 0 K, with the film strained to the substrate. Indices are on the axes of each space group's standard setting. Each crystal was relaxed beforehand in r²SCAN+rVV10 in VASP. The learned potential PET-MAD ranked its faces and endings, and with D3 chose the arrangement, and but for magnetic metals and some other magnets set the film's thinning and inner displacements and each slab's far face, which DFT holds as they are. r²SCAN+rVV10 in our DFT code (PAW, 480 eV, dipole correction) relaxed up to 6 Å on each side of the interface, and the same atoms of each slab alone, for up to three pairs of endings. The values are those of the pair with the highest work of separation less the cost of its two cuts, which is the potential's less what the bare slabs gain in DFT. Band edges are those of the unstrained bulk crystals in HSE06, plus any spin–orbit shift from r²SCAN in VASP, lined up by the atoms' potentials in each slab's middle, and followed to the interface along any field there.", "check_against_measurements": {"summary": "The valence offsets were compared with published measurements on 103 pairs, whatever face was measured, and the conduction offsets on 40, many of them derived from measured gaps. They were 0.91 and 0.93 eV off (root mean square). Half of the valence offsets were within 0.38 eV, but 19 missed by over 1 eV, and the worst by 3.9 eV. Sorted afterwards, those with a face that is said to be made neutral by a partly filled plane, or with a warning of a field, did no better than predicting no change, and those with a gap of over 6 eV were about 1.2 eV off. The work and the dipole are unchecked. About a fifth of the library was added after this comparison: most of its magnets, ordered alloys and semimetals, every crystal of over 24 atoms, and those with Pr, Nd or a noble gas.", "properties": {"valence offset": {"bar": "missed, with a mean error in a change of 0.92 eV, against a bar of 0.35 and 1.76 for predicting no change", "least_change_taken_as_resolved": "0.95 eV"}, "conduction offset": {"bar": "missed, with a mean error in a change of 0.70 eV, against a bar of 0.35 and 1.42 for predicting no change", "least_change_taken_as_resolved": "0.95 eV"}}}, "warnings": ["InGaAs₂ is a small ordered cell, which stands for a crystal whose mixed atoms are usually disordered. Its gap and band edges may differ from a random one's by a few tenths of an eV.", "Nothing tests how far the two crystals would react in time, or whether this interface could be grown. Other faces, endings or oxygen contents can give very different values."], "caution": "Some of these results are doubtful; see the notes after them.", "substrate": {"formula": "InVO4", "space_group": "Cmcm", "lattice_lengths_A": [5.751, 8.446, 6.621], "face": "(001)", "cells_in_the_ending": 2, "outer_planes_before_relaxing": "InO₂, V₂O₄ at 1.7 Å", "on_the_relaxed_bare_face": "each element's outermost atom lies at a depth of 0.0 Å for O, 0.4 Å for In and 1.6 Å for V", "hse06_gap_eV": 4.65, "r2scan_rvv10_gap_without_spin_orbit_coupling_eV": 3.53, "spin_orbit_coupling_included": true, "bare_ionisation_energy_eV": 7.87, "bare_electron_affinity_eV": 3.23}, "film": {"formula": "InGaAs2", "space_group": "P-4m2", "lattice_lengths_A": [4.129, 4.129, 5.929], "face": "(112)", "cells_in_the_ending": 1, "outer_planes_before_relaxing": "InGaAs₂, InGaAs₂ at 2.2 Å", "on_the_relaxed_bare_face": "each element's outermost atom lies at a depth of 0.0 Å for As, 0.7 Å for In and 0.8 Å for Ga", "note": "The lattice lengths are the unstrained crystal's, and the bare levels the strained film's.", "hse06_gap_eV": 0.56, "r2scan_rvv10_gap_without_spin_orbit_coupling_eV": 0.33, "spin_orbit_coupling_included": true, "bare_ionisation_energy_eV": 5.03, "bare_electron_affinity_eV": 4.47}, "fit": "2 cells of InGaAs₂(112) on 4 of InVO₄(001), with [02-1] along [1-10], in 97.2 Å² and 232 atoms; the film is strained by +1.5% and −1.5% in the plane and +0.4% along its normal", "values": {"valence_offset_eV": 2.73, "conduction_offset_eV": -1.36, "work_of_separation_J_per_m2": 1.02, "shortest_distance_across_A": 1.81, "interface_dipole_eV": -0.11, "alignment": "straddling (type I), with the lower conduction edge in InGaAs₂ and the higher valence edge in InGaAs₂"}, "standard_errors": {}, "definitions": {"valence_offset_eV": "The film's valence edge less the substrate's.", "conduction_offset_eV": "The film's conduction edge less the substrate's.", "work_of_separation_J_per_m2": "The energy to part the interface into two relaxed slabs, with the film still strained.", "shortest_distance_across_A": "The shortest distance between an atom of the substrate and one of the film.", "interface_dipole_eV": "How far joining raises the film's levels against the substrate's, from where a common vacuum level puts them."}, "search": ["the learned potential PET-MAD, with D3's dispersion, relaxed 32 placings, and has a work of separation of 0.98 J/m² for this one", "InVO₄(001) is made neutral by a partly filled outer plane, and ends, before relaxing and in 2 cells of its face, in InO₂, V₂O₄ at 1.7 Å", "InGaAs₂ ends, before relaxing and in one cell of its face, in InGaAs₂, InGaAs₂ at 2.2 Å", "InGaAs₂'s indices are on its ordered cell's axes, and its (112) is the (110) face of its parent zincblende"], "other_endings": [], "bonding": "shortest distance across 1.81 Å (As–O, the film's atom first); contacts within 1.17 times their covalent radii and 0.7 Å of both atoms' shortest: As–O 1.0 per nm² at 1.81 Å, Ga–O 2.1 per nm² at 1.85–1.96 Å, As–In 2.1 per nm² at 2.49–2.99 Å, In–In 1.0 per nm² at 2.72 Å", "structure": {"cell_A": [[-10.218, 0.0, 0.0], [3.745, -9.507, 0.0], [0.0, 0.0, 56.0]], "symbols": "In O O V O O V O O O O In In O O V O O V O O O O In In O O V O O V O O O O In In O O V O O V O O O O In In O O V O O V O O O O In In O O V O O V O O O O In In O O V O O V O O O O In In O O V O O V O O O O In In O O V O O V O O O O In In O O V O O V O O O O In In O O V O O V O O O O In In O O V O O V O O O O In As In Ga As As In Ga As As In Ga As As In Ga As As In Ga As As In Ga As As In Ga As As In Ga As As In Ga As As In Ga As As In Ga As As In Ga As As In Ga As As In Ga As As In Ga As As In Ga As As In Ga As As In Ga As As In Ga As As In Ga As As In Ga As As In Ga As", "substrate_atoms": 144, "positions_from_the_learned_potential_A": [[-8.17, -4.29, 7.04], [0.22, -3.48, 6.79], [-6.26, -3.8, 6.61], [-0.58, -2.94, 8.25], [-2.16, -3.46, 8.36], [-0.39, -1.13, 8.28], [-4.04, -7.77, 8.21], [-5.65, -8.04, 8.86], [-3.71, -6.13, 8.24], [0.13, -3.56, 9.61], [-4.89, -3.78, 9.25], [1.83, -4.74, 10.14], [-3.16, -4.76, 9.81], [-1.47, -5.92, 10.29], [-6.63, -5.89, 10.35], [-2.61, -1.74, 11.66], [-0.96, -1.08, 11.7], [-2.66, -3.5, 11.61], [-5.8, -6.44, 11.67], [-4.17, -5.76, 11.6], [-5.85, -8.22, 11.74], [-1.49, -5.94, 13.04], [-6.6, -5.94, 13.04], [1.87, -4.75, 13.32], [-3.24, -4.75, 13.32], [0.13, -3.56, 13.61], [-4.98, -3.56, 13.61], [-0.66, -3.03, 14.98], [-2.3, -3.7, 14.98], [-0.64, -1.26, 14.98], [-3.89, -7.78, 14.98], [-5.53, -8.45, 14.98], [-3.87, -6.01, 14.98], [0.13, -3.56, 16.35], [-4.98, -3.56, 16.35], [1.87, -4.75, 16.63], [-3.24, -4.75, 16.63], [-1.49, -5.94, 16.92], [-6.6, -5.94, 16.92], [-2.58, -1.72, 18.29], [-0.94, -1.05, 18.29], [-2.6, -3.49, 18.29], [-5.82, -6.48, 18.29], [-4.18, -5.81, 18.29], [-5.84, -8.25, 18.29], [-1.49, -5.94, 19.66], [-6.6, -5.94, 19.66], [1.87, -4.75, 19.94], [-3.24, -4.75, 19.94], [0.13, -3.56, 20.23], [-4.98, -3.56, 20.23], [-0.65, -3.02, 21.6], [-2.28, -3.73, 21.62], [-0.57, -1.25, 21.64], [-3.87, -7.8, 21.6], [-5.51, -8.46, 21.61], [-3.86, -6.03, 21.61], [0.13, -3.58, 22.96], [-4.99, -3.54, 22.95], [1.81, -4.79, 23.3], [-3.31, -4.79, 23.24], [-1.66, -6.01, 23.85], [-6.65, -5.87, 23.66], [-2.39, -1.75, 24.78], [-0.85, -1.14, 24.75], [-2.43, -3.52, 24.75], [-5.91, -6.35, 25.06], [-4.3, -5.63, 25.02], [-5.82, -8.02, 24.91], [-1.37, -6.15, 26.67], [-6.9, -5.87, 26.5], [-2.95, -4.49, 26.54], [-6.3, -9.05, 7.04], [2.09, -8.24, 6.79], [-4.39, -8.55, 6.61], [1.29, -7.69, 8.25], [-0.28, -8.21, 8.36], [1.48, -5.88, 8.28], [-5.92, -3.01, 8.21], [-7.53, -3.29, 8.86], [-5.58, -1.38, 8.24], [2.0, -8.32, 9.61], [-3.01, -8.54, 9.25], [3.71, -9.49, 10.14], [-5.03, -0.01, 9.81], [-3.34, -1.17, 10.29], [-8.5, -1.14, 10.35], [-0.74, -6.5, 11.66], [0.91, -5.83, 11.7], [-0.79, -8.25, 11.61], [-7.67, -1.69, 11.67], [-6.04, -1.01, 11.6], [-7.73, -3.47, 11.74], [-3.36, -1.19, 13.04], [-8.47, -1.19, 13.04], [0.0, 0.0, 13.32], [-5.11, -0.0, 13.32], [2.0, -8.32, 13.61], [-3.11, -8.32, 13.61], [1.22, -7.78, 14.98], [-0.42, -8.45, 14.98], [1.24, -6.01, 14.98], [-5.77, -3.03, 14.98], [-7.41, -3.7, 14.98], [-5.75, -1.26, 14.98], [2.0, -8.32, 16.35], [-3.11, -8.32, 16.35], [0.0, 0.0, 16.63], [-5.11, -0.0, 16.63], [-3.36, -1.19, 16.92], [-8.47, -1.19, 16.92], [-0.71, -6.48, 18.29], [0.93, -5.81, 18.29], [-0.73, -8.25, 18.29], [-7.69, -1.72, 18.29], [-6.05, -1.05, 18.29], [-7.71, -3.49, 18.29], [-3.36, -1.19, 19.66], [-8.47, -1.19, 19.66], [0.0, 0.0, 19.94], [-5.11, -0.0, 19.94], [2.0, -8.32, 20.23], [-3.11, -8.32, 20.23], [1.23, -7.79, 21.6], [-0.41, -8.46, 21.6], [1.24, -6.02, 21.6], [-5.78, -3.05, 21.58], [-7.41, -3.73, 21.61], [-5.76, -1.27, 21.58], [2.03, -8.3, 22.96], [-3.08, -8.35, 22.96], [-6.4, -9.38, 23.34], [-5.09, -0.03, 23.19], [-3.32, -1.15, 23.54], [-8.47, -1.08, 23.81], [-0.71, -6.59, 25.05], [0.81, -5.97, 24.81], [-0.74, -8.36, 24.94], [-7.62, -1.82, 25.01], [-5.93, -1.19, 24.86], [-7.66, -3.46, 24.79], [-3.05, -1.28, 26.33], [-8.11, -1.48, 26.65], [-4.97, -0.32, 26.43], [-3.91, -0.46, 49.39], [-8.4, -3.02, 48.67], [-4.85, -5.43, 48.59], [-3.98, -7.62, 49.23], [3.22, -8.67, 47.03], [-4.76, -1.49, 47.1], [-4.52, -8.63, 47.03], [-7.39, -1.44, 46.88], [-3.67, -7.48, 44.98], [-1.46, -0.31, 44.86], [-8.16, -2.69, 44.88], [-4.08, -0.28, 44.84], [-7.3, -1.52, 42.89], [-4.56, -8.61, 42.8], [-4.82, -1.47, 42.81], [3.04, -8.54, 42.72], [-3.96, -0.31, 40.8], [-1.23, -7.4, 40.71], [-1.48, -0.26, 40.72], [-3.85, -7.34, 40.64], [3.12, -8.61, 38.71], [-4.87, -1.44, 38.62], [-4.62, -8.56, 38.63], [-7.49, -1.38, 38.55], [-3.76, -7.41, 36.62], [-1.53, -0.24, 36.54], [-1.28, -7.36, 36.54], [-4.15, -0.17, 36.46], [-7.4, -1.45, 34.53], [-4.67, -8.54, 34.45], [-4.92, -1.4, 34.45], [2.93, -8.47, 34.37], [-4.07, -0.22, 32.48], [-8.27, -2.65, 32.37], [-1.58, -0.13, 32.32], [-3.95, -7.32, 32.26], [3.04, -8.63, 30.21], [-5.08, -1.44, 30.4], [-4.69, -8.55, 30.21], [-7.66, -1.45, 30.13], [-4.01, -7.62, 28.09], [-4.64, -5.12, 28.59], [-8.54, -2.59, 28.07], [-0.48, -9.13, 28.69], [-7.14, -5.21, 49.39], [-1.42, -7.78, 48.67], [-1.61, -0.68, 48.59], [-0.74, -2.87, 49.23], [-3.76, -3.92, 47.03], [2.22, -6.25, 47.1], [-1.28, -3.87, 47.03], [-0.41, -6.19, 46.88], [-0.43, -2.73, 44.98], [-4.7, -5.06, 44.86], [-1.18, -7.44, 44.88], [-7.32, -5.03, 44.84], [-0.32, -6.27, 42.89], [-1.33, -3.86, 42.8], [2.16, -6.22, 42.81], [-3.95, -3.79, 42.72], [-7.2, -5.07, 40.8], [-8.21, -2.65, 40.71], [-4.72, -5.01, 40.72], [-0.61, -2.58, 40.64], [-3.86, -3.86, 38.71], [2.11, -6.2, 38.62], [-1.38, -3.81, 38.63], [-0.51, -6.13, 38.55], [-0.52, -2.65, 36.62], [-4.77, -4.99, 36.54], [-8.26, -2.6, 36.54], [-7.39, -4.92, 36.46], [-0.42, -6.2, 34.53], [-1.43, -3.78, 34.45], [2.06, -6.15, 34.45], [-4.05, -3.72, 34.37], [-7.32, -5.09, 32.35], [-1.32, -7.3, 32.34], [-4.84, -5.0, 32.43], [-0.66, -2.42, 32.36], [-3.85, -3.73, 30.57], [2.08, -6.19, 30.03], [-1.37, -3.6, 30.37], [-0.55, -5.89, 30.26], [-0.75, -2.98, 28.07], [-1.8, -0.63, 28.26], [-1.71, -6.96, 28.41], [-7.13, -4.81, 27.93]], "relaxed_positions_A": [[-8.17, -4.29, 7.04], [0.22, -3.48, 6.79], [-6.26, -3.8, 6.61], [-0.58, -2.94, 8.25], [-2.16, -3.46, 8.36], [-0.39, -1.13, 8.28], [-4.04, -7.77, 8.21], [-5.65, -8.04, 8.86], [-3.71, -6.13, 8.24], [0.13, -3.56, 9.61], [-4.89, -3.78, 9.25], [1.83, -4.74, 10.14], [-3.16, -4.76, 9.81], [-1.47, -5.92, 10.29], [-6.63, -5.89, 10.35], [-2.61, -1.74, 11.66], [-0.96, -1.08, 11.7], [-2.66, -3.5, 11.61], [-5.8, -6.44, 11.67], [-4.17, -5.76, 11.6], [-5.85, -8.22, 11.74], [-1.49, -5.94, 13.04], [-6.6, -5.94, 13.04], [1.87, -4.75, 13.32], [-3.24, -4.75, 13.32], [0.13, -3.56, 13.61], [-4.98, -3.56, 13.61], [-0.66, -3.03, 14.98], [-2.3, -3.7, 14.98], [-0.64, -1.26, 14.98], [-3.89, -7.78, 14.98], [-5.53, -8.45, 14.98], [-3.87, -6.01, 14.98], [0.13, -3.56, 16.35], [-4.98, -3.56, 16.35], [1.87, -4.75, 16.63], [-3.24, -4.75, 16.63], [-1.49, -5.94, 16.92], [-6.6, -5.94, 16.92], [-2.58, -1.72, 18.29], [-0.94, -1.05, 18.29], [-2.6, -3.49, 18.29], [-5.82, -6.48, 18.29], [-4.18, -5.81, 18.29], [-5.84, -8.25, 18.29], [-1.49, -5.94, 19.66], [-6.6, -5.94, 19.66], [1.87, -4.75, 19.94], [-3.24, -4.75, 19.94], [0.13, -3.56, 20.23], [-4.98, -3.56, 20.23], [-0.65, -3.02, 21.59], [-2.29, -3.72, 21.6], [-0.58, -1.25, 21.62], [-3.88, -7.8, 21.6], [-5.52, -8.45, 21.59], [-3.87, -6.03, 21.59], [0.11, -3.58, 22.96], [-4.99, -3.53, 22.95], [1.8, -4.79, 23.29], [-3.31, -4.79, 23.24], [-1.67, -6.03, 23.83], [-6.64, -5.86, 23.62], [-2.4, -1.74, 24.73], [-0.85, -1.13, 24.74], [-2.41, -3.52, 24.7], [-5.91, -6.35, 25.02], [-4.31, -5.61, 25.0], [-5.8, -8.01, 24.88], [-1.35, -6.15, 26.65], [-6.91, -5.87, 26.45], [-2.89, -4.43, 26.53], [-6.3, -9.05, 7.04], [2.09, -8.24, 6.79], [-4.39, -8.55, 6.61], [1.29, -7.69, 8.25], [-0.28, -8.21, 8.36], [1.48, -5.88, 8.28], [-5.92, -3.01, 8.21], [-7.53, -3.29, 8.86], [-5.58, -1.38, 8.24], [2.0, -8.32, 9.61], [-3.01, -8.54, 9.25], [3.71, -9.49, 10.14], [-5.03, -0.01, 9.81], [-3.34, -1.17, 10.29], [-8.5, -1.14, 10.35], [-0.74, -6.5, 11.66], [0.91, -5.83, 11.7], [-0.79, -8.25, 11.61], [-7.67, -1.69, 11.67], [-6.04, -1.01, 11.6], [-7.73, -3.47, 11.74], [-3.36, -1.19, 13.04], [-8.47, -1.19, 13.04], [0.0, 0.0, 13.32], [-5.11, 0.0, 13.32], [2.0, -8.32, 13.61], [-3.11, -8.32, 13.61], [1.22, -7.78, 14.98], [-0.42, -8.45, 14.98], [1.24, -6.01, 14.98], [-5.77, -3.03, 14.98], [-7.41, -3.7, 14.98], [-5.75, -1.26, 14.98], [2.0, -8.32, 16.35], [-3.11, -8.32, 16.35], [0.0, 0.0, 16.63], [-5.11, 0.0, 16.63], [-3.36, -1.19, 16.92], [-8.47, -1.19, 16.92], [-0.71, -6.48, 18.29], [0.93, -5.81, 18.29], [-0.73, -8.25, 18.29], [-7.69, -1.72, 18.29], [-6.05, -1.05, 18.29], [-7.71, -3.49, 18.29], [-3.36, -1.19, 19.66], [-8.47, -1.19, 19.66], [0.0, 0.0, 19.94], [-5.11, 0.0, 19.94], [2.0, -8.32, 20.23], [-3.11, -8.32, 20.23], [1.22, -7.78, 21.59], [-0.42, -8.45, 21.59], [1.23, -6.02, 21.59], [-5.79, -3.04, 21.58], [-7.42, -3.72, 21.6], [-5.78, -1.26, 21.57], [2.02, -8.29, 22.96], [-3.1, -8.35, 22.96], [-6.4, -9.38, 23.33], [-5.1, -0.03, 23.19], [-3.32, -1.15, 23.48], [-8.47, -1.09, 23.76], [-0.71, -6.61, 25.04], [0.82, -6.0, 24.77], [-0.74, -8.38, 24.93], [-7.64, -1.81, 24.99], [-5.94, -1.21, 24.84], [-7.68, -3.46, 24.79], [-3.09, -1.33, 26.27], [-8.12, -1.46, 26.62], [-4.98, -0.34, 26.41], [-3.9, -0.45, 49.35], [-8.39, -3.02, 48.63], [-4.84, -5.42, 48.56], [-3.97, -7.62, 49.2], [3.23, -8.67, 47.0], [-4.75, -1.49, 47.06], [-4.51, -8.62, 47.0], [-7.38, -1.43, 46.85], [-3.66, -7.48, 44.95], [-1.45, -0.31, 44.83], [-8.15, -2.68, 44.84], [-4.07, -0.27, 44.81], [-7.29, -1.51, 42.85], [-4.55, -8.6, 42.77], [-4.81, -1.46, 42.77], [3.05, -8.54, 42.69], [-3.95, -0.31, 40.76], [-1.22, -7.4, 40.68], [-1.47, -0.26, 40.68], [-3.84, -7.33, 40.6], [3.13, -8.61, 38.68], [-4.86, -1.44, 38.59], [-4.61, -8.56, 38.6], [-7.48, -1.37, 38.51], [-3.75, -7.4, 36.59], [-1.52, -0.23, 36.5], [-1.27, -7.35, 36.51], [-4.14, -0.16, 36.42], [-7.39, -1.44, 34.5], [-4.66, -8.53, 34.41], [-4.91, -1.39, 34.42], [2.94, -8.47, 34.33], [-4.06, -0.22, 32.44], [-8.26, -2.65, 32.34], [-1.57, -0.14, 32.3], [-3.93, -7.31, 32.22], [3.06, -8.63, 30.19], [-5.07, -1.43, 30.36], [-4.67, -8.55, 30.18], [-7.65, -1.44, 30.1], [-4.01, -7.64, 28.05], [-4.61, -5.12, 28.53], [-8.52, -2.58, 28.04], [-0.43, -9.12, 28.65], [-7.13, -5.21, 49.35], [-1.41, -7.77, 48.63], [-1.6, -0.67, 48.56], [-0.73, -2.86, 49.2], [-3.75, -3.91, 47.0], [2.23, -6.24, 47.06], [-1.27, -3.87, 47.0], [-0.4, -6.19, 46.85], [-0.42, -2.72, 44.95], [-4.69, -5.06, 44.83], [-1.17, -7.44, 44.84], [-7.31, -5.02, 44.81], [-0.3, -6.27, 42.85], [-1.32, -3.85, 42.77], [2.18, -6.22, 42.77], [-3.94, -3.78, 42.69], [-7.19, -5.06, 40.76], [-8.2, -2.64, 40.68], [-4.71, -5.01, 40.68], [-0.6, -2.58, 40.6], [-3.85, -3.85, 38.68], [2.12, -6.19, 38.59], [-1.37, -3.8, 38.6], [-0.5, -6.13, 38.51], [-0.51, -2.65, 36.59], [-4.76, -4.98, 36.5], [-8.25, -2.6, 36.51], [-7.38, -4.92, 36.42], [-0.41, -6.19, 34.5], [-1.42, -3.78, 34.41], [2.07, -6.14, 34.42], [-4.04, -3.71, 34.33], [-7.3, -5.09, 32.32], [-1.31, -7.31, 32.31], [-4.82, -4.99, 32.39], [-0.65, -2.42, 32.32], [-3.84, -3.73, 30.53], [2.11, -6.18, 29.99], [-1.36, -3.6, 30.32], [-0.53, -5.9, 30.23], [-0.73, -2.97, 28.01], [-1.76, -0.62, 28.22], [-1.71, -6.97, 28.39], [-7.12, -4.79, 27.89]], "largest_force_eV_per_A": 0.062}, "notes_on_the_results": {"warnings": ["InVO₄'s bare levels, and so the dipole, are those of its partly filled plane, and may be far from a real surface's. So may the line-up, where the crystals hardly bond.", "Alone, the slab of InVO₄ has rearranged, moving an atom of O by 1.3 Å. Its bare levels are that slab's, and the work is measured against it."]}, "run_times": ["structure search with the learned potential PET-MAD and D3 (232 atoms): 747 s on 16 vCPUs (AMD EPYC).", "r²SCAN+rVV10 potentials and edges of a bulk crystal in our DFT code, 2 runs (4 to 12 atoms): 6 to 9 s each on 16 vCPUs (AMD EPYC).", "HSE06 band edges of a bulk crystal in our DFT code, 2 runs (4 to 12 atoms): 7 to 11 s each on 16 vCPUs (AMD EPYC, Intel Xeon).", "r²SCAN+rVV10 relaxation of a slab in our DFT code, 3 runs (88 to 232 atoms): 82 to 769 s each on 16 vCPUs (AMD EPYC, Intel Xeon).", "r²SCAN+rVV10 single point of a slab in our DFT code, 3 runs (88 to 232 atoms): 62 to 272 s each on 16 vCPUs (Intel Xeon)."]}